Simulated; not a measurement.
{"property": "migration barrier, by several methods", "host": "InP", "host_structure": "zinc-blende", "defect": "interstitial N", "charge": 1, "unpaired_electrons": 2, "definition": "The highest point of the lowest path that was found on which the guest can travel without end in at least one direction, counted from the defect's lowest form (a form is a relaxed local minimum), at a fixed charge and spin. As for diffusion in equilibrium, the path needn't pass through that form, though a guest that starts there has to get out of it first. The guest may take a host atom's site while that atom stays beside it (within 3.3 Å for the lowest form, unless the path has a lower one, and about 4.7 Å on the way, or 0.3 Å more in the larger cell). It leaves out the energy to form the defect, and any trapping at others. That path is r²SCAN's, for travel in all three dimensions. A rough first look in r²SCAN tried the charges +3, +1, 0 and −1. This one was taken as the lowest of those over part of the gap. It needn't be the stable one at a given Fermi level.", "in_every_method": "The structures are r²SCAN's, in fixed supercells on the host's r²SCAN lattice, and the other methods' values are at those. A method shares the doubts of those that it builds on. There is no zero-point, thermal or spin–orbit term, and the two functionals have no added dispersion term. The number of unpaired electrons is held. A charged cell has a uniform background, and no correction, which would nearly cancel in a barrier.", "check_against_measurements": "The measured barriers were of guests and vacancies, mostly in silicon, all under 2.1 eV, and none of a halogen. RPA+ and CCSD(T) came no nearer than r²SCAN. The search can miss a lower form or path, which no later method would mend, and a measured barrier can include trapping or be along a harder direction.", "methods": [{"method": "r²SCAN", "program": "dft", "how": "Plane-wave PAW DFT, on the host's r²SCAN lattice, with the supercell fixed and all atoms free. Forms were relaxed from many starts and joined by climbing-image elastic bands, in r²SCAN at 420 eV, in 64 sites with 2×2×2 k-points. The search then went on from its low forms and hops in 216 sites with one mean-value k-point. In all it took 167 relaxations and 121 bands in r²SCAN. r²SCAN's barrier is from single points on the deciding structures, at 520 eV with 2×2×2 k-points. Those runs were made earlier, and aren't among the times below.", "known_error": "It missed 20 measured barriers in covalent semiconductors by 0.11 eV on average (at worst 0.75 too low).", "doubts": ["Some of these results are doubtful; see the notes after them."], "barrier_eV": 1.56, "notes_on_the_results": {"doubts": ["If the spin changes on the way, to 0 unpaired electrons, the barrier in r²SCAN could be as low as 1.08 eV. The crossing between the spins wasn't calculated.", "If the spin changes on the way, to 0 unpaired electrons, the barrier in HSE06 could be as low as 1.18 eV. The crossing between the spins wasn't calculated. That was in the earlier runs, in which HSE06 also relaxed the structures."]}}, {"method": "HSE06", "program": "dft", "how": "r²SCAN's value, plus the change from r²SCAN to HSE06 in self-consistent single points, in 64 sites at 520 eV with 2×2×2 k-points.", "known_error": "It missed 20 measured barriers in covalent semiconductors by 0.14 eV on average (at worst 0.76 too low).", "barrier_eV": 1.66}, {"method": "RPA+ on r²SCAN's orbitals", "program": "dft", "how": "r²SCAN's value, plus the change from r²SCAN to exact exchange with random-phase correlation and a local short-range correction, evaluated once on r²SCAN's orbitals. That is for the whole cell of 64 sites at 500 eV, without the cores' correlation, at the one k-point (½, ½, 0).", "known_error": "It missed 19 measured barriers in covalent semiconductors by 0.11 eV on average (at worst 0.78 too low). Another k-point moved its change by up to 0.24 eV in a test with a small gap, and by 0.03 or less in four others.", "doubts": ["Some of these results are doubtful; see the notes after them."], "barrier_eV": 1.64, "each_run_with_its_scf": ["29.0 minutes on 32 vCPUs, with 26 GiB", "29.6 minutes on 32 vCPUs, with 26 GiB"], "notes_on_the_results": {"doubts": ["r²SCAN's gap at that k-point is only 0.33 eV in one structure, and the RPA is unsure at small gaps."]}}, {"method": "RPA+ on HSE06's orbitals", "program": "dft", "how": "HSE06's value, plus the change from HSE06 to exact exchange with random-phase correlation and a local short-range correction, evaluated once on HSE06's orbitals. That is for the whole cell of 64 sites at 500 eV, without the cores' correlation, at the one k-point (½, ½, 0).", "known_error": "It missed 20 measured barriers in covalent semiconductors by 0.11 eV on average (at worst 0.77 too low). Other k-points moved its change by up to 0.05 eV in five hops in Si and Ge.", "doubts": ["Some of these results are doubtful; see the notes after them."], "barrier_eV": 1.65, "each_run_with_its_scf": ["43.0 minutes on 32 vCPUs, with 38 GiB", "35.4 minutes on 32 vCPUs, with 38 GiB"], "notes_on_the_results": {"doubts": ["The program warned of gap_may_close, as given below."]}}, {"method": "CCSD(T) embedded in RPA+", "program": "dft", "how": "The value in RPA+ on HSE06's orbitals, plus the change when coupled cluster with singles, doubles and perturbative triples replaces it for 40 electrons on and around 1 N, 2 P and 2 In, in the same cell and at the same k-point. It keeps about 8 to 11 virtual natural orbitals for each occupied one, with an MP2 correction for more. The rest of the crystal stays in RPA+.", "known_error": "It missed 20 measured barriers in covalent semiconductors by 0.11 eV on average (at worst 0.73 too low). A larger region or more virtual orbitals moved it by up to 0.03 eV in five simple closed-shell hops.", "doubts": ["Some of these results are doubtful; see the notes after them."], "barrier_eV": 1.56, "each_run_with_its_scf_and_rpa": ["44.8 minutes on 60 vCPUs, with 54 GiB", "100.8 minutes on 60 vCPUs, with 54 GiB"], "notes_on_the_results": {"doubts": ["The region's orbitals weren't clearly set apart from the rest in both structures, so the two regions may not be alike.", "The program warned of embedding_orbital_count_uncertain and gap_may_close, as given below."]}}], "warnings_in_those_runs": {"gap_may_close": "In an SCF for embedding: The band gap may be spurious or overestimated because this calculation uses exact exchange with too few k-points.", "correlation_precision": "With these settings, the correlated method runs partly below double precision.", "embedding_orbital_count_uncertain": "The ccsd_t region doesn't have a well-defined number of occupied orbitals, so its energy can jump between runs."}, "structures": {"about": "r²SCAN's places in the smaller cell, in Å, of the atoms near the change, at the minimum and then at the saddle, where like atoms are paired by nearness. The saddle needn't lie beside the minimum, so the arrows needn't show a single hop, and an atom's periodic image may be nearer to the guest than the place that is shown. A star marks CCSD(T)'s region.", "unit_cell_ang": [[5.907, 0.0, 0.0], [0.0, 5.907, 0.0], [0.0, 0.0, 5.907]], "supercell_ang": [[0.0, 0.0, 11.814], [11.814, 0.0, 0.0], [0.0, 11.814, 0.0]], "atoms": ["N* 0.00 0.00 0.00 → -1.47 -0.52 0.31", "P* -0.17 1.59 0.18 → -0.28 0.67 -0.14", "In* -1.48 -0.80 1.48 → -1.49 -0.54 2.42", "P* -3.00 -2.07 -0.05 → -2.67 -1.72 -0.14", "In* 1.47 -0.75 -1.47 → 1.49 -0.57 -1.56", "P 0.06 -2.07 3.01 → 0.15 -2.16 3.21", "P -2.87 0.90 2.87 → -3.11 1.10 3.21", "In -1.67 2.68 -1.68 → -1.52 2.44 -1.56", "In 1.68 2.68 1.67 → 1.33 2.28 1.40"]}, "run_times": ["r²SCAN single point, in the DFT code, 2 runs (65 atoms): 51 to 55 s each on 16 vCPUs (AMD EPYC).", "HSE06 single point, in the DFT code, 2 runs (65 atoms): 404 to 415 s each on 16 vCPUs (AMD EPYC).", "RPA+ single point on r²SCAN's orbitals, in the DFT code, 2 runs (65 atoms): 1,742 to 1,779 s each on 32 vCPUs (AMD EPYC).", "RPA+ single point on HSE06's orbitals, in the DFT code, 2 runs (65 atoms): 2,125 to 2,584 s each on 32 vCPUs (AMD EPYC).", "CCSD(T) within RPA+ single point on HSE06's orbitals, in the DFT code, with no result, 2 runs (65 atoms): 3,312 to 3,373 s each on 32 vCPUs (AMD EPYC).", "CCSD(T) within RPA+ single point on HSE06's orbitals, in the DFT code, 2 runs (65 atoms): 2,688 to 6,048 s each on 60 vCPUs (AMD EPYC, Intel Xeon)."]}